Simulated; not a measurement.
{"material": "Fm-3m GdSb(100) on P-3m1 Ge₂Sb₂Te₅(0001)", "family": "metals on semiconductors and insulators", "design": {"substrate": "Ge2Sb2Te5", "film": "GdSb", "fit": 1}, "method": "One abrupt interface between two stoichiometric slabs in vacuum, at 0 K, with the film strained to the substrate. Indices are on the axes of each space group's standard setting. Each crystal was relaxed beforehand in r²SCAN+rVV10 in VASP. The learned potential PET-MAD ranked its faces and endings, and with D3 chose the arrangement, and but for magnetic metals and some other magnets set the film's thinning and inner displacements and each slab's far face, which DFT holds as they are. r²SCAN+rVV10 in our DFT code (PAW, 480 eV, dipole correction) relaxed up to 6 Å on each side of the interface, and the same atoms of each slab alone, for up to three pairs of endings. The values are those of the pair with the highest work of separation less the cost of its two cuts, which is the potential's less what the bare slabs gain in DFT. Band edges are those of the unstrained bulk crystals in HSE06, plus any spin–orbit shift from r²SCAN in VASP, lined up by the atoms' potentials in each slab's middle, and followed to the interface along any field there.", "check_against_measurements": {"summary": "The barriers were compared with published measurements on 249 pairs, whatever face was measured and with a pair's two barriers related by its measured gap, and were 0.45 eV off for electrons and 0.53 for holes (root mean square), with the largest misses on wide gaps. Their differences between two substrates under one metal beat predicting none, though for electrons only narrowly without the gaps of over 5 eV, but those between two metals on one substrate didn't: they were 0.44 eV off against 0.38, though 70% of those measured at 0.2 eV or more had the right sign. The works were compared with those of 62 pairs, mostly from liquid drops on ceramics or glass and then raised by 28% (the median by which the solid metals' calculated surface energies exceed their liquids' measured surface tensions), and were 0.76 J/m² too high on average, most of all on nitrides, SiC and diamond, and their differences were worse than predicting none (1.04 against 0.54 J/m²). The dipole is unchecked. Where two metals' barriers were calculated to differ by 0.65 eV or more, the measured difference was typically a third of that, so a ranking of metals is the calculation's, and may not hold in real contacts. The 25 electron barriers that were calculated at 0.6 eV or less, with 1.5 eV or more for holes, were 0.5 eV too low on average. About a fifth of the library was added after this comparison: most of its magnets, ordered alloys and semimetals, every crystal of over 24 atoms, and those with Pr, Nd or a noble gas. Eleven electron barriers with those metals, seven of them Cr's, were then 0.77 eV off, or 0.43 without Cr on BN, which was 2.2 eV too low. Three more were stopped unfinished.", "properties": {"electron barrier": {"bar": "missed, with an error in a change of substrate of 0.63 eV, against a bar of 0.40 and 1.31 for predicting no change", "least_change_taken_as_resolved": "0.65 eV"}, "hole barrier": {"bar": "missed, with an error in a change of substrate of 0.80 eV, against a bar of 0.40 and 1.71 for predicting no change", "least_change_taken_as_resolved": "0.8 eV"}}, "failed": {"a barrier's change between two metals on one substrate": "an error of 0.44 eV, against a bar of 0.40 and 0.38 for predicting no change", "work of separation": "an error in a change of 1.04 J/m², against a bar of 0.45 and 0.54 for predicting no change"}}, "known_limit": "Against measurements of liquid metals on crystals with a gap, this method's works of separation did worse than predicting no change. They are those of ideal, clean faces, and can be many times the measured ones, above all on diamond, SiC and nitrides. Where our DFT code holds a lanthanide's 4f shell in the core, it uses pslibrary's PAW files with an added f projector. That projector was set by agreement with VASP, so a repeat in VASP isn't wholly independent.", "warnings": ["Spin–orbit coupling may close or invert Ge₂Sb₂Te₅'s gap, which these edges don't allow for, so they may be out by a few tenths of an eV.", "The 4f electrons of Gd are held in the core, as for a trivalent atom, by pslibrary's PAW files with an added f projector that was set by agreement with VASP.", "Ge₂Sb₂Te₅ is a small ordered cell, which stands for a crystal whose mixed atoms are usually disordered. Its gap and band edges may differ from a random one's by a few tenths of an eV.", "Nothing tests how far the two crystals would react in time, or whether this interface could be grown. Other faces, endings or oxygen contents can give very different values."], "caution": "Some of these results are doubtful; see the notes after them.", "substrate": {"formula": "Ge2Sb2Te5", "space_group": "P-3m1", "lattice_lengths_A": [4.243, 4.243, 17.33], "face": "(0001)", "cells_in_the_ending": 1, "outer_planes_before_relaxing": "Te, Sb at 1.7 Å", "on_the_relaxed_bare_face": "each element's outermost atom lies at a depth of 0.0 Å for Te, 1.7 Å for Sb and 5.4 Å for Ge", "hse06_gap_eV": 0.33, "r2scan_rvv10_gap_without_spin_orbit_coupling_eV": 0.37, "spin_orbit_coupling_included": true, "bare_ionisation_energy_eV": 4.66, "bare_electron_affinity_eV": 4.33}, "film": {"formula": "GdSb", "space_group": "Fm-3m", "lattice_lengths_A": [6.228, 6.228, 6.228], "face": "(100)", "cells_in_the_ending": 1, "outer_planes_before_relaxing": "GdSb, GdSb at 3.1 Å", "on_the_relaxed_bare_face": "each element's outermost atom lies at a depth of 0.0 Å for Sb and 0.2 Å for Gd", "note": "The lattice lengths are the unstrained crystal's, and the bare levels the strained film's.", "bare_work_function_eV": 4.1}, "fit": "5 cells of GdSb(100) on 6 of Ge₂Sb₂Te₅(0001), with [011] along [11-20], in 93.6 Å² and 148 atoms; the film is strained by +0.1% and −3.6% in the plane and +0.6% along its normal", "values": {"electron_barrier_eV": -0.1, "hole_barrier_eV": 0.43, "work_of_separation_J_per_m2": 0.44, "shortest_distance_across_A": 3.32, "interface_dipole_eV": -0.12}, "standard_errors": {"electron_barrier_eV": 0.2, "hole_barrier_eV": 0.2, "interface_dipole_eV": 0.2}, "definitions": {"electron_barrier_eV": "The substrate's conduction edge less the Fermi level.", "hole_barrier_eV": "The Fermi level less the substrate's valence edge.", "work_of_separation_J_per_m2": "The energy to part the interface into two relaxed slabs, with the film still strained.", "shortest_distance_across_A": "The shortest distance between an atom of the substrate and one of the film.", "interface_dipole_eV": "How far joining raises the film's levels against the substrate's, from where a common vacuum level puts them.", "standard_errors": "Rough allowances for tied endings, a field in a slab, charge in r²SCAN's bands or a semimetal's gap on the k-mesh. They aren't statistical, and leave out the method's own error."}, "search": ["the learned potential PET-MAD, with D3's dispersion, relaxed 32 placings, and has a work of separation of 0.52 J/m² for this one", "Ge₂Sb₂Te₅ ends, before relaxing and in one cell of its face, in Te, Sb at 1.7 Å", "GdSb ends, before relaxing and in one cell of its face, in GdSb, GdSb at 3.1 Å", "the potential has no spin, and was given Y in place of Gd"], "other_endings": [], "bonding": "shortest distance across 3.32 Å (Gd–Te, the film's atom first); contacts within 1.17 times their covalent radii and 0.7 Å of both atoms' shortest: Gd–Te 5.3 per nm² at 3.32–3.63 Å", "structure": {"cell_A": [[4.243, 0.0, 0.0], [0.0, 22.049, 0.0], [0.0, 0.0, 57.6]], "symbols": "Te Sb Te Ge Te Ge Te Sb Te Te Sb Te Ge Te Ge Te Sb Te Te Sb Te Ge Te Ge Te Sb Te Te Sb Te Ge Te Ge Te Sb Te Te Sb Te Ge Te Ge Te Sb Te Te Sb Te Ge Te Ge Te Sb Te Te Sb Te Ge Te Ge Te Sb Te Te Sb Te Ge Te Ge Te Sb Te Te Sb Te Ge Te Ge Te Sb Te Te Sb Te Ge Te Ge Te Sb Te Te Sb Te Ge Te Ge Te Sb Te Te Sb Te Ge Te Ge Te Sb Te Gd Sb Gd Sb Gd Sb Gd Sb Gd Sb Gd Sb Gd Sb Gd Sb Gd Sb Gd Sb Gd Sb Gd Sb Gd Sb Gd Sb Gd Sb Gd Sb Gd Sb Gd Sb Gd Sb Gd Sb", "substrate_atoms": 108, "positions_from_the_learned_potential_A": [[2.12, 1.23, 6.75], [0.01, 0.0, 8.45], [0.0, 2.45, 10.47], [2.12, 1.22, 12.13], [0.0, 0.0, 13.85], [4.24, 2.45, 15.57], [2.12, 1.22, 17.23], [0.0, 0.0, 19.26], [4.24, 2.45, 20.96], [2.12, 1.22, 24.07], [0.0, 0.0, 25.77], [4.24, 2.45, 27.8], [2.12, 1.22, 29.46], [0.0, 0.0, 31.18], [4.24, 2.45, 32.9], [2.16, 1.23, 34.8], [4.16, 21.99, 36.68], [4.15, 2.42, 38.41], [0.0, 4.9, 6.75], [2.13, 3.68, 8.45], [2.12, 6.13, 10.47], [4.24, 4.9, 12.13], [2.12, 3.67, 13.85], [2.12, 6.12, 15.57], [4.24, 4.9, 17.23], [2.12, 3.67, 19.26], [2.12, 6.12, 20.96], [4.24, 4.9, 24.07], [2.12, 3.67, 25.77], [2.12, 6.12, 27.8], [4.24, 4.9, 29.46], [2.12, 3.67, 31.18], [2.12, 6.12, 32.9], [4.19, 4.98, 34.74], [2.2, 3.71, 36.68], [2.24, 6.28, 38.39], [2.12, 8.58, 6.75], [0.01, 7.35, 8.45], [0.0, 9.8, 10.47], [2.12, 8.57, 12.13], [0.0, 7.35, 13.85], [4.24, 9.8, 15.57], [2.12, 8.57, 17.23], [0.0, 7.35, 19.26], [4.24, 9.8, 20.96], [2.12, 8.57, 24.07], [0.0, 7.35, 25.77], [4.24, 9.8, 27.8], [2.12, 8.57, 29.46], [0.0, 7.35, 31.18], [4.24, 9.8, 32.9], [2.19, 8.58, 34.57], [4.18, 7.46, 36.61], [4.11, 10.06, 38.33], [0.0, 12.25, 6.75], [2.13, 11.03, 8.45], [2.12, 13.48, 10.47], [0.0, 12.25, 12.13], [2.12, 11.02, 13.85], [2.12, 13.47, 15.57], [0.0, 12.25, 17.23], [2.12, 11.02, 19.26], [2.12, 13.47, 20.96], [0.0, 12.25, 24.07], [2.12, 11.02, 25.77], [2.12, 13.47, 27.8], [0.0, 12.25, 29.46], [2.12, 11.02, 31.18], [2.12, 13.47, 32.9], [4.18, 12.23, 34.48], [2.13, 11.11, 36.51], [2.19, 13.52, 38.17], [2.12, 15.93, 6.75], [0.01, 14.7, 8.45], [0.0, 17.15, 10.47], [2.12, 15.92, 12.13], [4.24, 14.7, 13.85], [4.24, 17.15, 15.57], [2.12, 15.92, 17.23], [4.24, 14.7, 19.26], [4.24, 17.15, 20.96], [2.12, 15.92, 24.07], [4.24, 14.7, 25.77], [4.24, 17.15, 27.8], [2.12, 15.92, 29.46], [4.24, 14.7, 31.18], [4.24, 17.15, 32.9], [2.16, 15.92, 34.49], [4.21, 14.69, 36.45], [4.17, 16.94, 38.33], [0.0, 19.6, 6.75], [2.13, 18.38, 8.45], [2.12, 20.83, 10.47], [4.24, 19.6, 12.13], [2.12, 18.37, 13.85], [2.12, 20.82, 15.57], [4.24, 19.6, 17.23], [2.12, 18.37, 19.26], [2.12, 20.82, 20.96], [4.24, 19.6, 24.07], [2.12, 18.37, 25.77], [2.12, 20.82, 27.8], [4.24, 19.6, 29.46], [2.12, 18.37, 31.18], [2.12, 20.82, 32.9], [4.2, 19.56, 34.68], [2.19, 18.28, 36.6], [2.2, 20.62, 38.41], [1.14, 13.54, 50.58], [3.26, 15.74, 50.85], [3.26, 15.74, 47.67], [1.14, 13.54, 47.59], [1.13, 13.54, 44.52], [3.25, 15.75, 44.54], [3.26, 15.78, 41.41], [1.09, 13.55, 41.45], [1.14, 9.13, 50.58], [3.26, 11.33, 50.85], [3.26, 11.33, 47.67], [1.14, 9.13, 47.59], [1.14, 9.13, 44.51], [3.26, 11.34, 44.53], [3.27, 11.31, 41.38], [1.17, 9.09, 41.45], [1.14, 4.72, 50.58], [3.26, 6.92, 50.85], [3.26, 6.92, 47.67], [1.14, 4.72, 47.59], [1.13, 4.73, 44.52], [3.26, 6.93, 44.55], [3.24, 6.88, 41.42], [1.11, 4.69, 41.45], [1.14, 0.31, 50.58], [3.26, 2.51, 50.85], [3.26, 2.51, 47.67], [1.14, 0.31, 47.59], [1.14, 0.32, 44.52], [3.26, 2.52, 44.58], [3.25, 2.51, 41.48], [1.12, 0.34, 41.45], [1.14, 17.95, 50.58], [3.26, 20.15, 50.85], [3.26, 20.15, 47.67], [1.14, 17.95, 47.59], [1.14, 17.96, 44.52], [3.26, 20.17, 44.57], [3.25, 20.2, 41.45], [1.16, 18.0, 41.46]], "relaxed_positions_A": [[2.12, 1.23, 6.75], [0.01, 0.0, 8.45], [0.0, 2.45, 10.47], [2.12, 1.22, 12.13], [0.0, 0.0, 13.85], [4.24, 2.45, 15.57], [2.12, 1.22, 17.23], [0.0, 0.0, 19.26], [4.24, 2.45, 20.96], [2.12, 1.22, 24.07], [0.0, 0.0, 25.77], [4.24, 2.45, 27.8], [2.12, 1.22, 29.46], [0.0, 0.0, 31.18], [4.24, 2.45, 32.9], [2.16, 1.22, 34.68], [4.15, 22.04, 36.66], [4.19, 2.43, 38.4], [0.0, 4.9, 6.75], [2.13, 3.68, 8.45], [2.12, 6.13, 10.47], [4.24, 4.9, 12.13], [2.12, 3.67, 13.85], [2.12, 6.12, 15.57], [4.24, 4.9, 17.23], [2.12, 3.67, 19.26], [2.12, 6.12, 20.96], [4.24, 4.9, 24.07], [2.12, 3.67, 25.77], [2.12, 6.12, 27.8], [4.24, 4.9, 29.46], [2.12, 3.67, 31.18], [2.12, 6.12, 32.9], [4.21, 4.91, 34.65], [2.22, 3.74, 36.67], [2.21, 6.24, 38.38], [2.12, 8.58, 6.75], [0.01, 7.35, 8.45], [0.0, 9.8, 10.47], [2.12, 8.57, 12.13], [0.0, 7.35, 13.85], [4.24, 9.8, 15.57], [2.12, 8.57, 17.23], [0.0, 7.35, 19.26], [4.24, 9.8, 20.96], [2.12, 8.57, 24.07], [0.0, 7.35, 25.77], [4.24, 9.8, 27.8], [2.12, 8.57, 29.46], [0.0, 7.35, 31.18], [4.24, 9.8, 32.9], [2.17, 8.56, 34.54], [4.17, 7.46, 36.59], [4.15, 9.96, 38.28], [0.0, 12.25, 6.75], [2.13, 11.03, 8.45], [2.12, 13.48, 10.47], [0.0, 12.25, 12.13], [2.12, 11.02, 13.85], [2.12, 13.47, 15.57], [0.0, 12.25, 17.23], [2.12, 11.02, 19.26], [2.12, 13.47, 20.96], [0.0, 12.25, 24.07], [2.12, 11.02, 25.77], [2.12, 13.47, 27.8], [0.0, 12.25, 29.46], [2.12, 11.02, 31.18], [2.12, 13.47, 32.9], [4.2, 12.23, 34.46], [2.13, 11.1, 36.49], [2.18, 13.48, 38.2], [2.12, 15.93, 6.75], [0.01, 14.7, 8.45], [0.0, 17.15, 10.47], [2.12, 15.92, 12.13], [4.24, 14.7, 13.85], [4.24, 17.15, 15.57], [2.12, 15.92, 17.23], [4.24, 14.7, 19.26], [4.24, 17.15, 20.96], [2.12, 15.92, 24.07], [4.24, 14.7, 25.77], [4.24, 17.15, 27.8], [2.12, 15.92, 29.46], [4.24, 14.7, 31.18], [4.24, 17.15, 32.9], [2.15, 15.91, 34.49], [4.22, 14.69, 36.47], [4.18, 16.98, 38.33], [0.0, 19.6, 6.75], [2.13, 18.38, 8.45], [2.12, 20.83, 10.47], [4.24, 19.6, 12.13], [2.12, 18.37, 13.85], [2.12, 20.82, 15.57], [4.24, 19.6, 17.23], [2.12, 18.37, 19.26], [2.12, 20.82, 20.96], [4.24, 19.6, 24.07], [2.12, 18.37, 25.77], [2.12, 20.82, 27.8], [4.24, 19.6, 29.46], [2.12, 18.37, 31.18], [2.12, 20.82, 32.9], [4.2, 19.57, 34.62], [2.19, 18.32, 36.61], [2.19, 20.68, 38.4], [1.13, 13.54, 50.69], [3.25, 15.75, 50.96], [3.25, 15.75, 47.78], [1.13, 13.54, 47.7], [1.13, 13.54, 44.59], [3.25, 15.75, 44.63], [3.26, 15.77, 41.55], [1.1, 13.54, 41.45], [1.13, 9.13, 50.69], [3.25, 11.34, 50.96], [3.25, 11.34, 47.78], [1.13, 9.13, 47.7], [1.13, 9.12, 44.58], [3.25, 11.33, 44.62], [3.26, 11.31, 41.54], [1.16, 9.09, 41.44], [1.13, 4.72, 50.69], [3.25, 6.93, 50.96], [3.25, 6.93, 47.78], [1.13, 4.72, 47.7], [1.13, 4.72, 44.59], [3.25, 6.92, 44.64], [3.24, 6.88, 41.56], [1.11, 4.69, 41.44], [1.13, 0.31, 50.69], [3.25, 2.52, 50.96], [3.25, 2.52, 47.78], [1.13, 0.31, 47.7], [1.13, 0.32, 44.59], [3.25, 2.52, 44.66], [3.25, 2.51, 41.58], [1.12, 0.33, 41.44], [1.13, 17.95, 50.69], [3.25, 20.16, 50.96], [3.25, 20.16, 47.78], [1.13, 17.95, 47.7], [1.13, 17.96, 44.59], [3.25, 20.16, 44.65], [3.25, 20.18, 41.57], [1.15, 17.99, 41.45]], "largest_force_eV_per_A": 0.074}, "notes_on_the_results": {"warnings": ["The Fermi level has reached r²SCAN's own conduction band, whose carriers hold it back, so the barriers are less sure. The edges are read just behind the relaxed atoms.", "A negative barrier's size isn't reliable, since the edges were corrected after the charge had settled, and the k-mesh misses the band's extremum. It means that there is little or no barrier, and that the other is about the gap.", "GdSb has few states at its Fermi level, which its faces, strain or doping can therefore move, and it's calculated without spin–orbit coupling."]}, "run_times": ["structure search with the learned potential PET-MAD and D3 (148 atoms): 151 s on 16 vCPUs (AMD EPYC).", "r²SCAN+rVV10 potentials and edges of a bulk crystal in our DFT code (9 atoms): 9 s on 16 vCPUs (AMD EPYC).", "HSE06 band edges of a bulk crystal in our DFT code (9 atoms): 17 s on 16 vCPUs (AMD EPYC).", "r²SCAN+rVV10 relaxation of a slab in our DFT code (148 atoms): 4,021 s on 60 vCPUs (Intel Xeon).", "r²SCAN+rVV10 single point of a slab in our DFT code (148 atoms): 3,314 s on 60 vCPUs (AMD EPYC).", "r²SCAN+rVV10 relaxation of a slab in our DFT code (108 atoms): 177 s on 16 vCPUs (AMD EPYC).", "r²SCAN+rVV10 single point of a slab in our DFT code (108 atoms): 600 s on 16 vCPUs (Intel Xeon).", "r²SCAN+rVV10 relaxation of a slab in our DFT code (40 atoms): 180 s on 16 vCPUs (AMD EPYC).", "r²SCAN+rVV10 single point of a slab in our DFT code (40 atoms): 115 s on 16 vCPUs (AMD EPYC)."]}